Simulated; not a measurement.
{"property": "segregation of a dopant, solute or vacancy to a planar fault", "host": "AlN", "host_structure": "wurtzite", "fault": "prismatic stacking fault on (1 1 -2 0), with a shift of 1/2[1 -1 0 1]", "guest": "Tl on a site of Al, neutral", "series": ["Guests on sites of Al at the prismatic stacking fault on (1 1 -2 0), with a shift of 1/2[1 -1 0 1] in wurtzite AlN"], "definition": "A segregation energy is that of the cell with the guest at a site, less that with it at the reference, 11.8 Å from the fault's middle. A negative one means that the fault binds the guest. The record is for this charge alone, which needn't be the stable one.", "method": "r²SCAN, with plane waves and PAW, in a fixed periodic cell of 240 sites, in which the faults lie 23 Å apart and the guest 10.0 Å from its images. The learned potential PET-MAD, which knows no charge, relaxed 24 starts, with the guest or its neighbours pushed off each site. r²SCAN relaxed every atom, from each ideal site, shaken and without symmetry. The plane waves faded out smoothly about a cutoff of 510 eV, with Gaussian smearing of 0.01 eV, and energies are taken to zero width. The k-mesh was 2×2×1, shifted off Γ. The DFT code's search for lower electronic states ran on each final structure, and included magnetic ones. HSE06 and PBEsol repeated the main sites as single points on r²SCAN's structures, at 480 and 480 eV. The structures were scaled by 1.002 for PBEsol, which brings the pure host to that functional's own volume. There is no spin–orbit coupling, and no vibration or temperature. Neighbours are listed out to 2.30 Å, or to 1.22 times the nearest one's distance if that is more.", "known_errors": "No segregation energy has been checked against a measurement. Wider or longer cells moved ten guests' energies by 0.003 eV (3%) on average, and at most by 0.019. A search with about three times the starts, and harder shakes, changed one of 32 cases drawn at random by over 0.01 eV: an interstitial H, by 0.08. None of those guests had a lone pair.", "segregation_energy_on_the_site_nearest_the_fault's_middle_eV": {"r2SCAN": -0.474, "HSE06": -0.403, "PBEsol": -0.424}, "agreement": "The methods agree on the sign. They span 0.071, or 16% of their mean size.", "sites": [{"height_ang": -0.9, "segregation_energy_eV": {"r2SCAN": -0.474, "HSE06": -0.403, "PBEsol": -0.424}, "r2SCAN": {"without_the_guest": {"neighbours_ang": "1 N at 1.863, 2 N at 1.898, 1 N at 1.947", "bader_charge_e": 2.49}, "neighbours_ang": "1 N at 2.101, 1 N at 2.129, 1 N at 2.209, 1 N at 2.406", "move_off_the_site_ang": 0.28, "bader_charge_e": 1.13, "gap_on_a_mesh_that_misses_the_band_edges_eV": 3.78}}, {"height_ang": -2.42, "segregation_energy_eV": {"r2SCAN": 0.333, "HSE06": 0.313, "PBEsol": 0.289}, "r2SCAN": {"without_the_guest": {"neighbours_ang": "1 N at 1.845, 1 N at 1.879, 2 N at 1.895", "bader_charge_e": 2.5}, "neighbours_ang": "1 N at 2.100, 1 N at 2.152, 2 N at 2.168", "move_off_the_site_ang": 0.05, "bader_charge_e": 1.16, "gap_on_a_mesh_that_misses_the_band_edges_eV": 4.34}}, {"height_ang": -3.98, "segregation_energy_eV": {"r2SCAN": -0.018}, "r2SCAN": {"without_the_guest": {"neighbours_ang": "3 N at 1.889, 1 N at 1.899", "bader_charge_e": 2.5}, "neighbours_ang": "2 N at 2.159, 1 N at 2.167, 1 N at 2.179", "move_off_the_site_ang": 0.02, "bader_charge_e": 1.14, "gap_on_a_mesh_that_misses_the_band_edges_eV": 4.32}}, {"height_ang": -5.53, "segregation_energy_eV": {"r2SCAN": 0.007}, "r2SCAN": {"without_the_guest": {"neighbours_ang": "3 N at 1.888, 1 N at 1.900", "bader_charge_e": 2.5}, "neighbours_ang": "3 N at 2.159, 1 N at 2.182", "move_off_the_site_ang": 0.02, "bader_charge_e": 1.14, "gap_on_a_mesh_that_misses_the_band_edges_eV": 4.41}}, {"height_ang": -10.19, "segregation_energy_eV": {"r2SCAN": -0.001}, "r2SCAN": {"without_the_guest": {"neighbours_ang": "3 N at 1.888, 1 N at 1.900", "bader_charge_e": 2.5}, "neighbours_ang": "3 N at 2.159, 1 N at 2.182", "move_off_the_site_ang": 0.02, "bader_charge_e": 1.14, "gap_on_a_mesh_that_misses_the_band_edges_eV": 4.44}}, {"height_ang": 11.75, "role": "the reference", "stands_at_eV": 0.0, "r2SCAN": {"without_the_guest": {"neighbours_ang": "3 N at 1.888, 1 N at 1.900", "bader_charge_e": 2.5}, "neighbours_ang": "3 N at 2.159, 1 N at 2.182", "move_off_the_site_ang": 0.01, "bader_charge_e": 1.14, "gap_on_a_mesh_that_misses_the_band_edges_eV": 4.44}}], "relaxation_volume_at_the_reference_from_the_cell's_pressure_r2SCAN_ang3": 11.4, "clean_fault_r2SCAN": {"energy_mJ_per_m2": 1136, "expansion_along_the_normal_ang": 0.19, "volume_for_each_site_ang3": 10.49}, "perfect_crystal_r2SCAN": {"space_group": "P6_3mc (186)", "unstrained_cell_to_which_the_indices_refer": {"a_ang": 3.107, "b_ang": 3.107, "c_ang": 4.979, "alpha": 90.0, "beta": 90.0, "gamma": 120.0}, "bulk_modulus_at_fixed_shape_and_sites_GPa": 211, "unstrained_gap_eV": 4.91}, "structures_r2SCAN": {"about": "The atoms are those nearest the guest, in Å from it, with z along the fault's normal.", "cell_ang": [[9.958, 0.0, 0.0], [0.0, 10.763, 0.0], [-2.489, 0.0, 23.493]], "at_a_height_of_-0.9_ang": ["Tl 0.000 0.000 0.000", "N 0.670 0.762 -1.840", "N 0.681 -0.349 1.987", "N -2.202 -0.170 -0.045", "N 0.632 -2.322 0.024", "Al -0.006 -2.125 1.764", "Al -0.017 2.479 -1.660", "N 3.050 -0.219 -0.058", "Al 2.538 0.661 -1.623", "Al -2.584 0.673 -1.622", "Al 2.554 -0.324 1.793", "Al -2.580 -0.296 1.786", "Al -0.029 -0.274 -3.212", "Al 2.486 -2.106 -0.039", "Al -2.540 -2.065 -0.053", "N 0.575 3.242 -0.077", "N -1.913 -2.120 1.745", "Al -0.012 -2.990 -1.554", "Al -0.026 0.628 3.353", "N -1.912 2.434 -1.609"], "at_the_reference": ["Tl 0.000 0.000 0.000", "N 0.694 1.016 1.774", "N 0.694 1.016 -1.774", "N 0.693 -2.046 0.000", "N -2.182 -0.001 0.000", "N 3.074 -0.001 0.000", "Al -2.545 0.912 1.588", "Al -2.545 0.912 -1.588", "Al -2.545 -1.832 0.000", "Al 2.557 0.914 1.592", "Al 2.557 0.914 -1.592", "Al 2.557 -1.837 0.000", "Al 0.015 2.733 -1.595", "Al 0.015 2.733 1.595", "Al 0.014 -2.745 -1.579", "Al 0.014 -2.745 1.579", "Al 0.014 0.005 -3.173", "Al 0.014 0.005 3.173"]}, "run_times": ["r²SCAN relaxation of the perfect crystal, in the DFT code (4 atoms): 10 s on 8 vCPUs (AMD EPYC).", "a search of a boundary's structures on the learned potential PET-MAD (60 atoms): 63 s on 16 vCPUs (AMD EPYC).", "r²SCAN relaxation of a fault, with single points of it and of the perfect crystal, in the DFT code (60 atoms): 410 s on 16 vCPUs (AMD EPYC).", "a search of a guest's sites and forms on the learned potential PET-MAD (240 atoms): 212 s on 16 vCPUs (AMD EPYC).", "r²SCAN runs of the wide cell without a guest, in the DFT code, 2 runs (240 atoms): 15 to 88 s each on 16 vCPUs (AMD EPYC).", "r²SCAN relaxation and single point of a guest at one site, in the DFT code, 6 runs (240 atoms): 155 to 294 s each on 16 vCPUs (AMD EPYC, Intel Xeon).", "HSE06 single points on r²SCAN's structures, in the DFT code (240 atoms): 1,650 s on 32 vCPUs (AMD EPYC 9755).", "PBEsol search for the perfect crystal's volume, in the DFT code (4 atoms): 4 s on 8 vCPUs (AMD EPYC).", "PBEsol single points on r²SCAN's structures, in the DFT code, 3 runs (240 atoms): 68 to 164 s each on 16 vCPUs (AMD EPYC, Intel Xeon, Intel Xeon 6975P-C)."]}